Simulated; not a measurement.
{"title": "Diffusion of Re through Ta₂AlC, as an interstitial", "series": ["Guests in Ta₂AlC, between the sites", "Re in conducting carbides, between the sites"], "method": "Plane-wave PAW DFT in our DFT code, in a neutral periodic cell of the ideal crystal, of fixed size, at 0 K, with no zero-point energy or spin–orbit coupling. The learned potential PET-OMat-S 1.0 proposed starting structures, and gives none of the values. r²SCAN relaxed them with quicker settings: a 2×2×2 k-mesh, a smearing of 0.2 eV, coarser grids, larger cores for a host's late metals, and plane waves that fade out around 390 eV. r²SCAN's energies are single points at those structures, on a 6×6×5 mesh (interpolated from a coarser one) with that cutoff at 450 eV and a search for lower electronic and magnetic states, and are extrapolated from a smearing of 0.1 eV to none. PBEsol, RPBE and optB86b-vdW gave single points on the coarse mesh, with spin only where r²SCAN has moments and with those structures stretched to each one's own lattice, and take r²SCAN's correction for the mesh. Tantalum has 13 valence electrons.", "search": "The potential found 16 forms and tried 82 paths between them. r²SCAN then made 28 relaxations, screened the saddles that could matter by single points, and made 21 climbing-image elastic bands, from bent starts. No saddle's vibrations were calculated. The search lets the guest push out a host atom that stays near, but adds no other defect to the ideal crystal. This is diffusion through the perfect lattice, while in a real film grain boundaries are often much faster.", "definitions": "The migration barrier is the highest saddle of the lowest path found on which the guest can travel without end, over the defect's lowest form. The highest saddle over the guest's own element is the solution energy plus the barrier. The guest comes from hexagonal close-packed Re. The host's formation energy takes its carbon from diamond. A relaxation volume is by how much the defect would swell the crystal at a fixed shape (which the bulk modulus also assumes), and directions are on the conventional cell's three axes.", "known_errors": "Interstitials' barriers in compounds haven't been checked against measurements. In tests, a final mesh 1.6 times as dense moved 9 barriers by 0.01 eV on average (0.4% of their size, and 0.03 eV at most), and 21 vacancies' formation energies by 0.03 eV on average (1.4% of their size, and 0.13 eV at most). Cells of twice the size moved 14 barriers by 0.09 eV on average (3.0% of their size, and 0.39 eV at most), and 12 vacancies' formation energies by 0.07 eV on average (2.3% of their size, and 0.29 eV at most). VASP in our DFT code's place moved 7 barriers by 0.01 eV on average (0.3% of their size, and 0.02 eV at most), and 4 vacancies' formation energies by 0.01 eV on average (0.3% of their size, and 0.02 eV at most). The search can miss a lower path or form. Of 53 routes that a test searched again, twice as hard and with other potentials, 4 ended with a saddle or a resting form over 0.1 eV lower, and 2 with one that much higher, by up to 23% of the barrier. ", "host": {"name": "Ta₂AlC", "structure": "layered MAX phase", "space_group": "P6_3/mmc (194)", "r²SCAN lattice constants, Å": [3.076, 3.076, 13.93], "r²SCAN bulk modulus, GPa": 205, "supercell": "128 sites, at least 12.3 Å from their images", "formation energy, eV per atom": {"r²SCAN": -0.62, "PBEsol": -0.58, "RPBE": -0.56, "optB86b-vdW": -0.57}}, "values": {"migration barrier, eV": {"r²SCAN": 1.24, "PBEsol": 1.13, "RPBE": 1.08, "optB86b-vdW": 1.13}, "solution energy, eV": {"r²SCAN": 2.2, "PBEsol": 2.36, "RPBE": 2.24, "optB86b-vdW": 2.23}, "highest saddle over the guest's own element, eV": {"r²SCAN": 3.43, "PBEsol": 3.49, "RPBE": 3.32, "optB86b-vdW": 3.36}, "directions": "That barrier is for travel within the (0 0 1) plane or any equivalent.", "migration barrier in all three dimensions (an upper bound), eV": {"r²SCAN": 8.98, "PBEsol": 8.7, "RPBE": 8.31, "optB86b-vdW": 8.53}, "agreement": "r²SCAN, PBEsol, RPBE and optB86b-vdW put the migration barrier from 1.08 to 1.24 eV, a spread of 13% of r²SCAN's value."}, "rates": {"about": "Each is log₁₀ of a rate in s⁻¹, as ν exp(−E/kT) with that functional's energy. ν is 5.3 THz, the frequency in a sine-shaped well of the limiting hop's r²SCAN height, length and mass. That leaves out the entropy and the number of equivalent hops, which can add two or more decades, and an error of 0.1 eV is 0.75 decades at 400 °C.", "one interstitial's passages over the highest saddle": {"100 °C": {"r²SCAN": -4.0, "PBEsol": -2.5, "RPBE": -1.9, "optB86b-vdW": -2.5}, "400 °C": {"r²SCAN": 3.5, "PBEsol": 4.3, "RPBE": 4.6, "optB86b-vdW": 4.3}, "800 °C": {"r²SCAN": 6.9, "PBEsol": 7.4, "RPBE": 7.7, "optB86b-vdW": 7.4}}}, "the lowest form, in r²SCAN": {"form": "The guest lies off the sites, 0.96 Å from the nearest. Empty or shared sites: Al (1.0 Å from the guest), Al (3.4 Å from the guest). An atom of Al lies off the sites, 2.36 Å from the guest. An atom of Al (4.1 Å from the guest) lies off the sites, 2.47 Å from an atom of Al.", "guest's nearest atoms' distances, Å": {"Al": [2.36, 2.47, 2.56, 2.87], "Ta": [2.65, 2.65, 2.79, 2.79]}, "guest's moment, μB": 0.0, "relaxation volume, Å³": 13.7, "atoms around the guest (x y z from it, Å)": "Al 0.71 2.25 0.00; Al -0.87 -2.32 0.00; Al -2.48 0.65 0.00; Ta 0.71 -1.20 -2.26; Ta 0.71 -1.20 2.26; Ta -0.83 1.49 2.21; Ta -0.83 1.49 -2.21; Al 2.18 -1.88 0.00; Ta -2.31 -1.16 -2.20; Ta -2.31 -1.16 2.20; Ta 2.28 1.50 2.16; Ta 2.28 1.50 -2.16"}, "the highest saddle, in r²SCAN": {"on a hop in which": "an atom of Al moves 2.75 Å", "that atom's nearest atoms' distances, Å": {"Re": [2.27], "Ta": [2.58, 2.59], "Al": [2.6, 2.6]}, "guest's nearest atoms' distances, Å": {"Al": [2.27, 2.39, 2.39], "Ta": [2.75, 2.75, 2.76, 2.76]}, "guest's moment, μB": 0.0, "relaxation volume, Å³": 16.2, "atoms around the guest (x y z from it, Å)": "Al 0.00 -2.27 0.00; Al 1.85 1.52 0.00; Al -1.85 1.52 0.00; Ta 1.52 -0.62 2.21; Ta -1.52 -0.62 2.21; Ta 1.52 -0.62 -2.21; Ta -1.52 -0.62 -2.21; Ta 0.00 2.02 2.22; Ta 0.00 2.02 -2.22; Al 3.04 -1.50 0.00; Al -3.04 -1.50 0.00"}, "path": {"about": "Energies here are r²SCAN's with the quicker settings, over form A, which is the lowest with the final ones. These hops can be repeated without end, and each round advances the guest by 2.66 Å along [2 1 0] on average.", "forms": {"A": {"energy, eV": 0.0, "form": "The guest lies off the sites, 0.96 Å from the nearest. Empty or shared sites: Al (1.0 Å from the guest), Al (3.4 Å from the guest). An atom of Al lies off the sites, 2.36 Å from the guest. An atom of Al (4.1 Å from the guest) lies off the sites, 2.47 Å from an atom of Al."}, "B": {"energy, eV": 0.04, "form": "The guest lies off the sites, 0.96 Å from the nearest. Empty or shared site: Al (1.0 Å from the guest). An atom of Al lies off the sites, 2.36 Å from the guest."}}, "hops": [{"from": "A", "to": "A", "in which": "the guest moves 1.47 Å", "top, eV": 1.05}, {"from": "A", "to": "B", "in which": "an atom of Al moves 2.75 Å", "top, eV": 1.25}, {"from": "B", "to": "A", "in which": "an atom of Al moves 1.41 Å, an atom of Al moves 1.4 Å and the guest moves 1.25 Å", "top, eV": 1.13}]}, "run_times": ["r²SCAN relaxation of the perfect supercell, in our DFT code (128 atoms): 80 s on 16 vCPUs (AMD EPYC).", "r²SCAN single points at the full cutoff, on the fine mesh with a search for lower electronic states, and on the coarse mesh, in our DFT code (128 atoms): 339 s on 32 vCPUs (AMD EPYC).", "single points in PBEsol, RPBE, optB86b-vdW, in our DFT code (128 atoms): 121 s on 8 vCPUs (AMD EPYC).", "relaxations of a reference crystal or molecule in each functional, in our DFT code, 10 runs (1 to 8 atoms): 5 to 43 s each on 8 vCPUs (AMD EPYC).", "a search for forms and paths with the learned potential PET-OMat-S 1.0, which only proposes structures (129 atoms): 1,963 s on 8 vCPUs (AMD EPYC).", "a stretch of the search for the lowest path, which is many r²SCAN relaxations and elastic bands, in our DFT code (129 atoms): 1,244 s on one H100.", "r²SCAN single points at the full cutoff, on the fine mesh with a search for lower electronic states, and on the coarse mesh, in our DFT code, 6 runs (129 atoms): 34 to 46 s each on one H100.", "single points in PBEsol, RPBE, optB86b-vdW, in our DFT code (129 atoms): 51 s on one H100."]}